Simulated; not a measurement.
{"title": "Diffusion of B through W, as an interstitial", "series": ["B in elemental metals, between the sites", "Light impurities in W, between the sites"], "method": "Plane-wave PAW DFT in VASP 6.6.1, in a neutral periodic cell of the ideal crystal, of fixed size, with no spin–orbit coupling. The supercells have no spin, though PBEsol tested the guest's main structures for a moment. The learned potentials PET-OMat-S 1.0 and PET-MAD-S 1.6 proposed structures and shaped the optimiser's steps, and give none of the values. r²SCAN relaxed them with quicker settings: a coarse 2×2×2 k-mesh, a smearing of 0.2 eV, a cutoff of 400 eV, and softer PAW datasets, some with fewer semicore shells. Those also gave the guest's force constants, by central differences with the host held still. Its final energies are single points at 500 eV, with the recommended or harder datasets, on a 5×5×5 mesh in the coarse mesh's density (Harris's energy), extrapolated from a smearing of 0.1 eV to none. For those each structure was given any symmetry that it had within 0.1 Å, and stretched to those datasets' lattice, which was relaxed at 800 eV. r²SCAN+rVV10, PBEsol and RPBE gave single points at those structures on the coarse mesh, stretched to each one's own lattice (for r²SCAN+rVV10 only to first order, by the pressure), and take r²SCAN's correction for the mesh and its force constants. Each relaxed its own gases and elements.", "search": "Between them the potentials found 2 forms and tried 32 paths. r²SCAN's runs on those that could matter numbered 2 for single points, 1 for relaxations and 1 for searches for saddles. Each new saddle that converged was followed down to its ends. Twenty random cases were searched again, harder and from another seed but with the same potentials. They gave no path that was over 0.02 eV (1%) lower. The guest may push out a host atom that stays near, but the crystal has no other defect. In a real film, grain boundaries are often much faster than the lattice.", "definitions": "A migration barrier is the highest saddle of the lowest path found on which the guest can travel without end in those directions, over its lowest form. Directions are on the conventional cell's three axes. The diffusivity is a lone interstitial's, from harmonic transition-state theory for each hop found, summed over the crystal's network of them. It counts only the guest's own vibrations, and leaves out the host's, tunnelling, recrossing, expansion, melting and changes of phase. The theory fails where a barrier is under a few kT, and an error of 0.1 eV is 0.75 decades at 400 °C. The activation energy and D₀ are those of the tangent to ln D against 1/kT. The permeability is the interstitials' steady flux times a film's thickness, with 1 bar of each named gas on one side and no guest on the other. It assumes a dilute solution, surfaces in equilibrium with the gases, and that no compound of the guest forms, so under a reactive gas it's only a coefficient, to be scaled down to the guest's real activity. A relaxation volume is the defect's swelling of the crystal at a fixed shape: the rise in the cell's pressure times its volume, over the bulk modulus for an even scaling of the perfect crystal. A free crystal's can differ much where the crystal is anisotropic or its atoms shift under pressure, and a small one even in sign. The strain energy is roughly what the even swelling would release, and hasn't been taken off.", "known_errors": "The main method was set against measurements of B, C, N or O in metals, few of which are the metals of chips: 17 activation energies were off by 11% on average (0.16 eV, at worst 0.59, and 8 too high), and their changes between hosts by 43%, with the right sign in 26 of the 27 large ones; 14 diffusivities were off by 1.3 decades on average (at worst 2.8, and 2 too high). That missed our marks for the diffusivities. Any other quantity here is unchecked. In tests, a still finer mesh moved barriers by up to 0.04 eV (3%) in eight cases, harder datasets at 600 eV by up to 0.01 eV (1%) in six, and a self-consistent density by as much in five. The fine mesh's own correction can be 0.2 eV (about 10%), so the path that the coarse one chose may not be quite the lowest. The cell's size wasn't tested. Relaxation volumes come from the coarse mesh, and were up to 12% off for five interstitials, and probably about 20% for copper's vacancy, though one doubtful test gave 50%. A hop that seemed to lie well under the highest had only one single point, which can miss its top.", "host": {"name": "W", "structure": "body-centred cubic", "space_group": "Im-3m (229)", "r²SCAN lattice constants, Å": [3.173, 3.173, 3.173], "r²SCAN bulk modulus, under a uniform stretch with no relaxation, GPa": 321, "supercell": "108 sites, about 13 Å or more from their images"}, "traps": "In r²SCAN, a vacancy binds this guest by 2.89 eV. Such traps lower the effective diffusivity, but not the steady permeation by interstitials.", "values": {"migration barrier in all three dimensions, eV": {"static": {"r²SCAN": 1.72, "r²SCAN+rVV10": 1.73, "PBEsol": 1.64, "RPBE": 1.59}, "with zero-point energies": {"r²SCAN": 1.68, "r²SCAN+rVV10": 1.69, "PBEsol": 1.6, "RPBE": 1.55}}, "agreement": "r²SCAN, r²SCAN+rVV10, PBEsol and RPBE put the lowest static barrier from 1.59 to 1.73 eV, a spread of 8% of r²SCAN's value.", "diffusivity": {"log₁₀ D, with D in m²/s": {"100 °C": {"r²SCAN": -29.6, "r²SCAN+rVV10": -29.7, "PBEsol": -28.5, "RPBE": -27.8}, "400 °C": {"r²SCAN": -19.3, "r²SCAN+rVV10": -19.4, "PBEsol": -18.7, "RPBE": -18.4}, "800 °C": {"r²SCAN": -14.6, "r²SCAN+rVV10": -14.6, "PBEsol": -14.2, "RPBE": -13.9}}, "activation energy at 400 °C, eV": {"r²SCAN": 1.71, "r²SCAN+rVV10": 1.72, "PBEsol": 1.63, "RPBE": 1.58}, "log₁₀ D₀ at 400 °C, with D₀ in m²/s": {"r²SCAN": -6.5, "r²SCAN+rVV10": -6.5, "PBEsol": -6.5, "RPBE": -6.5}}, "log₁₀ of the permeability, in atoms m⁻¹ s⁻¹": {"under B₂H₆ and H₂": {"100 °C": {"r²SCAN": -24.8, "r²SCAN+rVV10": -24.5, "PBEsol": -22.2, "RPBE": -20.7}, "400 °C": {"r²SCAN": -1.4, "r²SCAN+rVV10": -1.2, "PBEsol": 0.0, "RPBE": 0.8}, "800 °C": {"r²SCAN": 9.5, "r²SCAN+rVV10": 9.6, "PBEsol": 10.4, "RPBE": 10.9}}}}, "the lowest form, in r²SCAN": {"form": "The guest lies 1.59 Å from the nearest site, which is one of W.", "guest's nearest atoms' distances, Å": {"W": [1.97, 1.97, 2.21, 2.21, 2.21, 2.21]}, "guest's Bader charge, e": -1.19, "guest's Bader volume, Å³": 8.4, "quanta of the guest's vibrations, meV": [77, 77, 129], "relaxation volume, Å³": 9.5, "strain energy of the fixed cell, eV": 0.05, "atoms around the guest (x y z from it, Å)": "W 0.00 0.00 -1.97; W 0.00 0.00 1.97; W 1.56 -1.56 0.00; W -1.56 1.56 0.00; W -1.56 -1.56 0.00; W 1.56 1.56 0.00; W 3.17 0.00 1.61; W 0.00 3.17 1.61"}, "the highest saddle for travel in all three dimensions, in r²SCAN": {"on a hop in which": "the guest moves 1.59 Å", "form": "The guest lies 1.77 Å from the nearest site, which is one of W.", "guest's nearest atoms' distances, Å": {"W": [2.03, 2.03, 2.03, 2.03]}, "guest's Bader charge, e": -0.92, "guest's Bader volume, Å³": 8.5, "quanta of the guest's vibrations across the path, meV": [99, 99], "relaxation volume, Å³": 10.4, "strain energy of the fixed cell, eV": 0.06, "atoms around the guest (x y z from it, Å)": "W 0.00 0.81 -1.87; W 1.87 -0.81 0.00; W 0.00 0.81 1.87; W -1.87 -0.81 0.00; W -1.56 2.32 0.00; W 0.00 -2.32 -1.56; W 0.00 -2.32 1.56; W 1.56 2.32 0.00"}, "path": {"about": "These hops can be repeated without end, with any steps between forms that differ by under 0.35 Å, which are taken to have no barrier and aren't listed. Energies here are r²SCAN's with the quicker settings, which can be 0.1 eV or more off, over form A, which is the lowest. A form with no energy wasn't fully relaxed in DFT, and its shape may be a learned potential's.", "forms": {"A": {"energy, eV": 0.0, "form": "The guest lies 1.59 Å from the nearest site, which is one of W.", "guest's nearest atoms' distances, Å": {"W": [1.97, 1.97, 2.21, 2.21, 2.21, 2.21]}}}, "hops": [{"from": "A", "to": "A", "in which": "the guest moves 1.59 Å", "top, eV": 1.79}]}, "run_times": ["a perfect crystal, relaxed in r²SCAN in VASP, 4 runs (1 to 12 atoms): 56 to 417 s each on 32 vCPUs (AMD EPYC, Intel Xeon).", "a perfect crystal, relaxed in PBEsol in VASP, 3 runs (1 to 12 atoms): 42 to 209 s each on 32 vCPUs (AMD EPYC, Intel Xeon).", "a perfect crystal, relaxed in RPBE in VASP, 3 runs (1 to 12 atoms): 82 to 324 s each on 32 vCPUs (AMD EPYC, Intel Xeon).", "a perfect crystal, relaxed in r²SCAN+rVV10 in VASP, 3 runs (1 to 12 atoms): 68 to 400 s each on 32 vCPUs (AMD EPYC, Intel Xeon).", "a reference gas, relaxed in r²SCAN in VASP, with its vibrations, 2 runs (2 to 8 atoms): 197 to 926 s each on 16 vCPUs (AMD EPYC).", "a reference gas, relaxed in PBEsol in VASP, with its vibrations, 2 runs (2 to 8 atoms): 195 to 347 s each on 16 vCPUs (AMD EPYC).", "a reference gas, relaxed in RPBE in VASP, with its vibrations, 2 runs (2 to 8 atoms): 90 to 338 s each on 16 vCPUs (AMD EPYC).", "a reference gas, relaxed in r²SCAN+rVV10 in VASP, with its vibrations, 2 runs (2 to 8 atoms): 550 to 2,376 s each on 16 vCPUs (AMD EPYC).", "single points in r²SCAN and r²SCAN+rVV10 in VASP, with Bader charges by critic2, and r²SCAN's levels on the fine mesh, 3 runs (108 to 109 atoms): 3,841 to 5,541 s each on 32 vCPUs (AMD EPYC, Intel Xeon).", "a PBEsol single point in VASP, on the coarse mesh, 3 runs (108 to 109 atoms): 862 to 1,577 s each on 16 vCPUs (AMD EPYC, Intel Xeon).", "a RPBE single point in VASP, on the coarse mesh, 3 runs (108 to 109 atoms): 1,293 to 1,465 s each on 16 vCPUs (AMD EPYC, Intel Xeon).", "a search for forms and paths with the learned potential PET-OMat-S 1.0, which only proposes structures (109 atoms): 354 s on 8 vCPUs (AMD EPYC).", "a search for forms and paths with the learned potential PET-MAD-S 1.6, which only proposes structures (109 atoms): 442 s on 8 vCPUs (Intel Xeon).", "the choice of the next runs, with any further paths from the learned potential PET-OMat-S 1.0, 3 runs: 2 to 3 s each on 4 vCPUs (AMD EPYC, Intel Xeon).", "a r²SCAN single point in VASP, to screen a proposed structure, 2 runs (109 atoms): 1,080 to 1,505 s each on 16 vCPUs (Intel Xeon).", "a r²SCAN relaxation in VASP, with the guest's force constants (109 atoms): 4,746 s on 32 vCPUs (AMD EPYC).", "a r²SCAN search for a saddle in VASP, with the guest's force constants and a descent to its ends (109 atoms): 5,726 s on 32 vCPUs (AMD EPYC).", "PBEsol single points in VASP, with and without spin, 2 runs (109 atoms): 2,122 to 4,070 s each on 16 vCPUs (AMD EPYC, Intel Xeon)."]}